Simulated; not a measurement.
{"formula": "Sr2As6O11", "space_group": "P1", "property": "effective masses", "method": {"name": "r²SCAN without spin–orbit coupling or phonons, as the bare bands' conductivity masses, averaged over each edge's carriers at 300 K", "program": "The DFT code and BoltzTraP2 26.3.1", "known_error": "We have no test on bands as narrow as its holes', whose masses depend strongly on the functional, and whose real carriers often hop as small polarons, while in our tests the electrons' masses of 12 semiconductors were 8% off HSE06's."}, "notes": ["A carrier's mass is the harmonic mean over directions.", "The distance to the next band is the least at one k-point, among the states within 0.1 eV of the edge.", "Coordinates of k are in the reciprocal axes of the conventional cell.", "The remaining notes are on the crystal's structure and ground state.", "The gap in r²SCAN is typically 20 to 30% too narrow, by our tests."], "structure": {"cell": {"a": 5.206, "b": 6.895, "c": 8.998, "alpha": 70.06, "beta": 84.93, "gamma": 82.23}, "sites": [["Sr", "1a", 0, 0, 0], ["Sr", "1a", 0.4536, 0.6241, 0.8458], ["As", "1a", 0.0386, 0.9151, 0.5452], ["As", "1a", 0.4752, 0.7053, 0.3458], ["As", "1a", 0.4963, 0.1886, 0.2569], ["As", "1a", 0.5069, 0.1588, 0.7162], ["As", "1a", 0.9704, 0.4447, 0.1708], ["As", "1a", 0.979, 0.4305, 0.6253], ["O", "1a", 0.0127, 0.6357, 0.9973], ["O", "1a", 0.1131, 0.9737, 0.7042], ["O", "1a", 0.2036, 0.7481, 0.2474], ["O", "1a", 0.2275, 0.2472, 0.1308], ["O", "1a", 0.233, 0.3357, 0.7656], ["O", "1a", 0.3563, 0.773, 0.5235], ["O", "1a", 0.5166, 0.9645, 0.893], ["O", "1a", 0.6258, 0.9482, 0.2361], ["O", "1a", 0.7089, 0.3353, 0.1018], ["O", "1a", 0.7331, 0.3168, 0.7689], ["O", "1a", 0.8899, 0.6741, 0.6577]], "relaxed_in": "r²SCAN", "starting_structure": "a guess, made by putting other elements into another crystal's structure, and relaxing or resizing it with learned potentials"}, "values": {"electron_mass_mₑ": 2.8, "electron_masses_by_direction_mₑ": {"at 19° from b": 1.3, "at 15° from a": 3.8, "at 10° from the normal to the ab plane": 17}, "electron_density_of_states_mass_mₑ": 3.4, "effective_density_of_conduction_states_at_300_K_per_cm3": 1.6e+20, "conduction_bottom_at": "Γ", "distance_to_the_next_conduction_band_eV": 0.48, "hole_mass_mₑ": 3.4, "hole_masses_by_direction_mₑ": {"at 23° from the normal to the bc plane": 2.4, "at 7° from the normal to the ac plane": 3.1, "at 10° from [101]": 6.9}, "hole_density_of_states_mass_mₑ": 3.0, "effective_density_of_valence_states_at_300_K_per_cm3": 1.3e+20, "valence_top_at": "zone-boundary point k = (0.5, 0, 0)", "distance_to_the_next_valence_band_eV": 0.28}, "ground_state": {"method": "r²SCAN", "program": "dft", "energy_above_hull_meV_per_atom": 5, "magnetic_order": "none"}, "run_times": {"this_property": ["r²SCAN single point with band energies, 4 runs (19 atoms, 36 k-points): from 25 s (bands at 98 k-points) to 49 s (bands at 320 k-points) on 16 vCPUs (AMD EPYC), summing to 2.6 min.", "BoltzTraP2, band interpolation and Boltzmann transport (19 atoms, 4 bands, 358 irreducible k-points): 3 s on 4 vCPUs (Intel Xeon).", "Together these used 43 vCPU-minutes."]}}